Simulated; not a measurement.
{"formula": "ScMn2Si2", "space_group": "Pbcm", "property": "orbital make-up of the electronic states", "method": {"name": "r²SCAN, with Löwdin's projections of the states", "program": "our DFT code", "known_error": "In our tests on 61 crystals, our DFT code and VASP agreed within 0.05 eV on a centre and 1 point on a share nine times in ten, but another choice of orbitals often changes a share by 10 to 60% of itself, and typically moves a centre by 0.1 eV, or by 0.3 for an early metal's d and 0.7 for a metal's p."}, "notes": ["Our DFT code projects the states on free atoms' orbitals, made orthogonal by Löwdin's method, and our own script averages over energy, so counts and shares are approximate.", "A shell's centre is the mean energy of the middle 80% of its filled states, over all its element's atoms, and its marks are the means around their 10% and 90% points. Its count includes its share of the bonds, so a formally empty shell has one too.", "Energies are from the Fermi level, and states are counted down to −12 eV, or −17 for Sc 3d and Si 3p. A shell may have gaps between its marks, so its centre is a mean and needn't be a level. Weight in a distant band can pull a mark far out, and the centre too.", "Densities of states are of both spins, and are converged to about 5%, except beside narrow peaks and in dips. Those at the Fermi level are averaged over about 0.1 eV, so beside a steep edge they take in its tail.", "The rest of the states lies in shells that aren't named, such as most elements' outer s, or in no orbital, as between the atoms. Most metals' empty p shells aren't projected on, so their neighbours' counts and shares take in part of that weight.", "The d shell of Sc is wide enough to take in part of the neighbours' states, so its weight in the filled states and at the Fermi level can be too high.", "The remaining notes are on the crystal's structure and ground state.", "r²SCAN can give a metal moments that are too large, or that the real one lacks, and can choose the wrong order.", "r²SCAN's large moments on Mn made several metals' volumes over 5% too large in our tests."], "caution": "The crystal's structure or ground state is in some doubt; see the notes after the results.", "values": {"filled_shells": {"Sc 3d": {"electrons_per_atom": 2.0, "centre_eV": -2.28, "lower_mark_eV": -6.6, "upper_mark_eV": -0.4}, "Mn 3d": {"electrons_per_atom": 5.9, "centre_eV": -2.42, "lower_mark_eV": -4.3, "upper_mark_eV": -0.6}, "Si 3p": {"electrons_per_atom": 3.1, "centre_eV": -3.63, "lower_mark_eV": -6.9, "upper_mark_eV": -1.2}}, "states_at_the_fermi_level_per_eV_per_atom": 0.48, "mean_states_per_eV_per_atom_in_ranges_from_the_fermi_level": {"−1.5 to 0 eV": 0.69, "−0.3 to 0 eV": 0.54, "0 to 0.3 eV": 0.46, "0 to 1.5 eV": 0.61}, "shares_at_the_fermi_level_percent": {"Mn 3d": 58, "Sc 3d": 20, "Si 3p": 11, "the rest": 11}, "states_at_the_fermi_level_per_eV_per_atom_of_its_element": {"Sc 3d": 0.47, "Mn 3d": 0.69, "Si 3p": 0.13}}, "structure": {"cell": {"a": 7.613, "b": 7.332, "c": 5.14}, "sites": [["Sc", "4d", 0.2424, 0.1075, 0.25], ["Mn", "4c", 0.875, 0.25, 0], ["Mn", "4d", 0.3869, 0.4915, 0.25], ["Si", "4c", 0.5396, 0.25, 0], ["Si", "4d", 0.0834, 0.4489, 0.25]], "relaxed_in": "r²SCAN", "starting_structure": "a guess, made by putting other elements into another crystal's structure, and relaxing or resizing it with learned potentials"}, "ground_state": {"method": "r²SCAN", "program": "our DFT code", "energy_above_hull_meV_per_atom": 50, "magnetic_order": "antiferromagnetic"}, "notes_on_the_results": {"notes": ["Within 1.5 eV of the Fermi level the density of states, per eV and atom and averaged over about 0.1 eV, is highest (0.85) at −1.20 eV. Within 1.5 eV of the Fermi level it is lowest (0.45) at +0.10 eV.", "The remaining notes are on the crystal's structure and ground state.", "The crystal lies 50 meV per atom above another structure of this formula, one built by analogy with a form of LuMn₂Si₂, in space group I4/mmm.", "In its magnetic order, a distortion strains the crystal by up to 0.7% and shifts atoms by up to 0.06 Å, which is averaged out in the structure that is given."]}, "run_times": {"this_property": ["Our DFT code, r²SCAN single point with density of states (40 atoms, 100 k-points, 567-point k-mesh for the density of states, spin-polarised): 23 min on 16 vCPUs (Intel Xeon)."]}}